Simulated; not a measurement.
{"material": "Fd-3m Ag₂MoO₄(110) on Pa-3 ZnSe₂(110)", "family": "junctions of semiconductors and insulators", "design": {"substrate": "ZnSe2", "film": "Ag2MoO4", "fit": 1}, "method": "One abrupt interface between two stoichiometric slabs in vacuum, at 0 K, with the film strained to the substrate. Indices are on the axes of each space group's standard setting. Each crystal was relaxed beforehand in r²SCAN+rVV10 in VASP. The learned potential PET-MAD ranked its faces and endings, and with D3 chose the arrangement, and but for magnetic metals and some other magnets set the film's thinning and inner displacements and each slab's far face, which DFT holds as they are. r²SCAN+rVV10 in our DFT code (PAW, 480 eV, dipole correction) relaxed up to 6 Å on each side of the interface, and the same atoms of each slab alone, for up to three pairs of endings. The values are those of the pair with the highest work of separation less the cost of its two cuts, which is the potential's less what the bare slabs gain in DFT. Band edges are those of the unstrained bulk crystals in HSE06, plus any spin–orbit shift from r²SCAN in VASP, lined up by the atoms' potentials in each slab's middle, and followed to the interface along any field there.", "check_against_measurements": {"summary": "The valence offsets were compared with published measurements on 103 pairs, whatever face was measured, and the conduction offsets on 40, many of them derived from measured gaps. They were 0.91 and 0.93 eV off (root mean square). Half of the valence offsets were within 0.38 eV, but 19 missed by over 1 eV, and the worst by 3.9 eV. Sorted afterwards, those with a face that is said to be made neutral by a partly filled plane, or with a warning of a field, did no better than predicting no change, and those with a gap of over 6 eV were about 1.2 eV off. The work and the dipole are unchecked. About a fifth of the library was added after this comparison: most of its magnets, ordered alloys and semimetals, every crystal of over 24 atoms, and those with Pr, Nd or a noble gas.", "properties": {"valence offset": {"bar": "missed, with a mean error in a change of 0.92 eV, against a bar of 0.35 and 1.76 for predicting no change", "least_change_taken_as_resolved": "0.95 eV"}, "conduction offset": {"bar": "missed, with a mean error in a change of 0.70 eV, against a bar of 0.35 and 1.42 for predicting no change", "least_change_taken_as_resolved": "0.95 eV"}}}, "known_limit": "Our DFT code often warns that a k-mesh, which is shifted off Γ, lacks the crystal's symmetry. For 107 bulk crystals with that warning, the HSE06 gaps were within 0.1 eV of VASP's. Its effect on the slabs is untested.", "warnings": ["Nothing tests how far the two crystals would react in time, or whether this interface could be grown. Other faces, endings or oxygen contents can give very different values."], "caution": "Some of these results are doubtful; see the notes after them.", "substrate": {"formula": "ZnSe2", "space_group": "Pa-3", "lattice_lengths_A": [6.28, 6.28, 6.28], "face": "(110)", "cells_in_the_ending": 1, "outer_planes_before_relaxing": "Se, Zn₂Se₂ at 1.0 Å, Se₂ at 2.1 Å (the cut goes through a plane of Se₂, and leaves it partly filled, with Se)", "on_the_relaxed_bare_face": "each element's outermost atom lies at a depth of 0.0 Å for Se and 1.4 Å for Zn", "hse06_gap_eV": 1.65, "r2scan_rvv10_gap_without_spin_orbit_coupling_eV": 1.12, "spin_orbit_coupling_included": true, "bare_ionisation_energy_eV": 5.48, "bare_electron_affinity_eV": 3.83}, "film": {"formula": "Ag2MoO4", "space_group": "Fd-3m", "lattice_lengths_A": [9.24, 9.24, 9.24], "face": "(110)", "cells_in_the_ending": 1, "outer_planes_before_relaxing": "AgO₂, Ag₂Mo₂O₄ at 1.6 Å (the cut goes through a plane of Ag₂O₄, and leaves it partly filled, with AgO₂)", "on_the_relaxed_bare_face": "each element's outermost atom lies at a depth of 0.0 Å for O, 0.0 Å for Ag and 1.6 Å for Mo", "note": "The lattice lengths are the unstrained crystal's, and the bare levels the strained film's.", "hse06_gap_eV": 3.5, "r2scan_rvv10_gap_without_spin_orbit_coupling_eV": 2.34, "spin_orbit_coupling_included": true, "bare_ionisation_energy_eV": 6.69, "bare_electron_affinity_eV": 3.2}, "fit": "1 cell of Ag₂MoO₄(110) on 1 of ZnSe₂(110), with [1-10] along [001], in 55.8 Å² and 144 atoms; the film is strained by −3.9% and −3.9% in the plane and +6.2% along its normal", "values": {"valence_offset_eV": -1.45, "conduction_offset_eV": 0.39, "work_of_separation_J_per_m2": 0.85, "shortest_distance_across_A": 1.95, "interface_dipole_eV": -0.25, "alignment": "straddling (type I), with the lower conduction edge in ZnSe₂ and the higher valence edge in ZnSe₂"}, "standard_errors": {}, "definitions": {"valence_offset_eV": "The film's valence edge less the substrate's.", "conduction_offset_eV": "The film's conduction edge less the substrate's.", "work_of_separation_J_per_m2": "The energy to part the interface into two relaxed slabs, with the film still strained.", "shortest_distance_across_A": "The shortest distance between an atom of the substrate and one of the film.", "interface_dipole_eV": "How far joining raises the film's levels against the substrate's, from where a common vacuum level puts them."}, "search": ["the learned potential PET-MAD, with D3's dispersion, relaxed 32 placings, and has a work of separation of 0.82 J/m² for this one", "ZnSe₂ ends, before relaxing and in one cell of its face, in Se, Zn₂Se₂ at 1.0 Å, Se₂ at 2.1 Å (the cut goes through a plane of Se₂, and leaves it partly filled, with Se)", "Ag₂MoO₄ ends, before relaxing and in one cell of its face, in AgO₂, Ag₂Mo₂O₄ at 1.6 Å (the cut goes through a plane of Ag₂O₄, and leaves it partly filled, with AgO₂)"], "other_endings": [], "bonding": "shortest distance across 1.95 Å (O–Zn, the film's atom first); contacts within 1.17 times their covalent radii and 0.7 Å of both atoms' shortest: O–Zn 1.8 per nm² at 1.95 Å, Ag–Se 5.4 per nm² at 2.56–2.88 Å", "structure": {"cell_A": [[6.28, 0.0, 0.0], [0.0, 8.881, 0.0], [0.0, 0.0, 57.6]], "symbols": "Se Zn Zn Se Se Se Se Zn Zn Se Se Se Se Zn Zn Se Se Se Se Zn Zn Se Se Se Se Zn Zn Se Se Se Se Zn Zn Se Se Se Se Zn Zn Se Se Se Se Zn Zn Se Se Se Se Zn Zn Se Se Se Se Zn Zn Se Se Se Ag O O Ag Ag Mo Mo O O O O O O Ag Ag O O Ag Ag Mo Mo O O O O O O Ag Ag O O Ag Ag Mo Mo O O O O O O Ag Ag O O Ag Ag Mo Mo O O O O O O Ag Ag O O Ag Ag Mo Mo O O O O O O Ag Ag O O Ag Ag Mo Mo O O O O O O Ag", "substrate_atoms": 60, "positions_from_the_learned_potential_A": [[5.27, 6.66, 6.87], [3.24, 2.3, 8.36], [3.23, 6.68, 8.21], [5.52, 1.34, 7.78], [0.81, 3.15, 7.86], [0.6, 6.74, 8.64], [3.87, 4.52, 9.25], [6.22, 0.06, 9.94], [0.17, 4.4, 10.02], [2.38, 0.93, 10.2], [3.82, 7.94, 10.25], [2.46, 4.44, 11.17], [5.61, 2.23, 11.38], [3.14, 6.66, 12.36], [3.14, 2.22, 12.36], [5.6, 5.69, 12.36], [0.68, 7.63, 12.36], [0.68, 2.22, 13.33], [3.82, 0.0, 13.62], [0.0, 4.44, 14.58], [0.0, 0.0, 14.58], [2.46, 5.41, 14.58], [3.82, 3.47, 14.58], [2.46, 0.0, 15.55], [5.6, 6.66, 15.84], [3.14, 2.22, 16.8], [3.14, 6.66, 16.8], [5.6, 1.25, 16.8], [0.68, 3.19, 16.8], [0.68, 6.66, 17.77], [3.82, 4.44, 18.06], [0.0, 0.0, 19.02], [0.0, 4.44, 19.02], [2.46, 0.97, 19.02], [3.82, 7.91, 19.02], [2.46, 4.44, 19.99], [5.6, 2.22, 20.28], [3.14, 6.66, 21.24], [3.14, 2.22, 21.24], [5.6, 5.69, 21.24], [0.68, 7.63, 21.24], [0.68, 2.22, 22.21], [3.82, 0.0, 22.5], [6.26, 4.45, 23.43], [0.03, 8.87, 23.45], [2.46, 5.42, 23.52], [3.8, 3.48, 23.5], [2.46, 0.02, 24.41], [5.59, 6.67, 24.68], [3.19, 2.27, 25.77], [3.22, 6.7, 25.7], [5.55, 1.28, 25.67], [0.67, 3.19, 25.64], [0.66, 6.7, 26.62], [3.8, 4.4, 27.21], [6.05, 8.84, 27.75], [0.05, 4.53, 27.62], [2.33, 0.83, 27.64], [3.71, 7.82, 27.85], [2.11, 4.6, 29.04], [5.64, 5.4, 50.67], [2.51, 4.05, 50.14], [5.64, 3.22, 50.73], [4.07, 8.44, 48.9], [0.94, 8.44, 48.9], [2.51, 5.42, 49.13], [5.64, 2.66, 49.08], [0.81, 1.67, 48.77], [1.02, 6.41, 49.49], [4.18, 1.67, 48.77], [3.99, 6.41, 49.48], [5.65, 4.02, 47.93], [2.5, 4.85, 47.46], [2.5, 2.19, 47.25], [5.64, 6.21, 47.29], [5.65, 8.52, 46.84], [2.51, 8.3, 46.89], [0.91, 4.04, 45.57], [4.08, 4.04, 45.57], [5.64, 0.75, 45.47], [2.5, 7.29, 45.45], [3.98, 6.29, 45.43], [4.19, 1.8, 45.53], [1.02, 6.29, 45.44], [0.82, 1.79, 45.53], [2.5, 8.31, 44.0], [5.64, 8.68, 43.99], [5.64, 6.27, 43.75], [2.5, 1.83, 43.75], [2.5, 4.23, 43.5], [5.64, 3.86, 43.5], [4.07, 8.49, 42.02], [0.93, 8.49, 42.01], [2.5, 5.2, 42.01], [5.64, 2.91, 42.01], [0.84, 1.91, 42.01], [1.02, 6.19, 42.02], [4.16, 1.91, 42.01], [3.98, 6.19, 42.02], [5.64, 3.87, 40.53], [2.5, 4.24, 40.53], [2.5, 1.83, 40.28], [5.64, 6.27, 40.28], [5.64, 8.67, 40.03], [2.5, 8.3, 40.04], [0.93, 4.05, 38.55], [4.07, 4.05, 38.54], [5.64, 0.76, 38.54], [2.5, 7.35, 38.54], [3.98, 6.35, 38.54], [4.16, 1.75, 38.55], [1.02, 6.35, 38.54], [0.84, 1.75, 38.55], [2.5, 8.31, 37.06], [5.64, 8.68, 37.06], [5.64, 6.27, 36.81], [2.5, 1.83, 36.81], [2.5, 4.23, 36.56], [5.64, 3.86, 36.57], [4.12, 8.52, 35.15], [0.77, 8.51, 35.07], [2.5, 5.22, 35.09], [5.66, 2.94, 35.05], [0.84, 1.91, 35.0], [1.04, 6.23, 35.08], [4.21, 1.9, 34.99], [3.97, 6.23, 35.08], [5.65, 4.04, 33.68], [2.51, 4.23, 33.63], [2.58, 1.82, 33.26], [5.52, 6.65, 33.35], [5.72, 8.85, 32.38], [2.48, 8.26, 33.4], [0.85, 4.41, 31.62], [4.08, 4.42, 31.62], [5.76, 1.25, 31.21], [2.38, 7.52, 31.78], [3.85, 6.56, 31.49], [4.29, 2.24, 31.44], [0.91, 6.49, 31.62], [0.88, 2.3, 31.59], [2.26, 8.84, 30.66], [5.83, 0.7, 29.52], [2.6, 2.18, 29.78]], "relaxed_positions_A": [[5.27, 6.66, 6.87], [3.24, 2.3, 8.36], [3.23, 6.68, 8.21], [5.52, 1.34, 7.78], [0.81, 3.15, 7.86], [0.6, 6.74, 8.64], [3.87, 4.52, 9.25], [6.22, 0.06, 9.94], [0.17, 4.4, 10.02], [2.38, 0.93, 10.2], [3.82, 7.94, 10.25], [2.46, 4.44, 11.17], [5.61, 2.23, 11.38], [3.14, 6.66, 12.36], [3.14, 2.22, 12.36], [5.6, 5.69, 12.36], [0.68, 7.63, 12.36], [0.68, 2.22, 13.33], [3.82, 0.0, 13.62], [0.0, 4.44, 14.58], [0.0, 0.0, 14.58], [2.46, 5.41, 14.58], [3.82, 3.47, 14.58], [2.46, 0.0, 15.55], [5.6, 6.66, 15.84], [3.14, 2.22, 16.8], [3.14, 6.66, 16.8], [5.6, 1.25, 16.8], [0.68, 3.19, 16.8], [0.68, 6.66, 17.77], [3.82, 4.44, 18.06], [0.0, 0.0, 19.02], [0.0, 4.44, 19.02], [2.46, 0.97, 19.02], [3.82, 7.91, 19.02], [2.46, 4.44, 19.99], [5.6, 2.22, 20.28], [3.14, 6.66, 21.24], [3.14, 2.22, 21.24], [5.6, 5.69, 21.24], [0.68, 7.63, 21.24], [0.68, 2.22, 22.21], [3.82, 0.0, 22.5], [6.26, 4.46, 23.44], [0.02, 8.87, 23.45], [2.46, 5.44, 23.53], [3.8, 3.48, 23.53], [2.45, 0.05, 24.41], [5.6, 6.68, 24.7], [3.18, 2.24, 25.79], [3.24, 6.77, 25.71], [5.56, 1.27, 25.69], [0.66, 3.19, 25.65], [0.67, 6.7, 26.64], [3.82, 4.39, 27.23], [6.08, 8.85, 27.76], [0.06, 4.52, 27.63], [2.34, 0.85, 27.7], [3.73, 7.82, 27.89], [2.15, 4.66, 29.05], [5.65, 5.42, 50.65], [2.51, 4.08, 50.13], [5.64, 3.25, 50.71], [4.07, 8.47, 48.88], [0.94, 8.47, 48.88], [2.51, 5.44, 49.12], [5.64, 2.69, 49.06], [0.82, 1.7, 48.76], [1.03, 6.44, 49.48], [4.19, 1.7, 48.75], [4.0, 6.43, 49.47], [5.65, 4.05, 47.91], [2.51, 4.88, 47.44], [2.5, 2.22, 47.23], [5.64, 6.24, 47.27], [5.65, 8.55, 46.82], [2.51, 8.32, 46.87], [0.91, 4.07, 45.55], [4.09, 4.06, 45.55], [5.65, 0.78, 45.46], [2.51, 7.31, 45.43], [3.99, 6.31, 45.42], [4.2, 1.82, 45.52], [1.03, 6.31, 45.42], [0.82, 1.82, 45.52], [2.51, 8.34, 43.98], [5.64, 8.7, 43.98], [5.65, 6.3, 43.73], [2.5, 1.86, 43.73], [2.5, 4.26, 43.48], [5.64, 3.89, 43.49], [4.07, 8.51, 42.0], [0.94, 8.52, 42.0], [2.5, 5.22, 42.0], [5.64, 2.93, 42.0], [0.84, 1.94, 41.99], [1.03, 6.22, 42.0], [4.17, 1.93, 41.99], [3.98, 6.21, 42.0], [5.65, 3.9, 40.51], [2.5, 4.26, 40.51], [2.51, 1.86, 40.26], [5.64, 6.3, 40.26], [5.64, 8.7, 40.01], [2.5, 8.33, 40.02], [0.93, 4.07, 38.53], [4.08, 4.08, 38.53], [5.64, 0.78, 38.53], [2.5, 7.37, 38.53], [3.98, 6.38, 38.53], [4.17, 1.78, 38.53], [1.03, 6.37, 38.52], [0.84, 1.77, 38.53], [2.51, 8.34, 37.04], [5.64, 8.7, 37.04], [5.65, 6.3, 36.79], [2.5, 1.86, 36.79], [2.5, 4.26, 36.54], [5.64, 3.89, 36.55], [4.14, 8.54, 35.11], [0.82, 8.54, 35.07], [2.5, 5.25, 35.08], [5.66, 2.98, 35.03], [0.84, 1.95, 34.98], [1.03, 6.25, 35.08], [4.2, 1.93, 34.99], [3.98, 6.25, 35.09], [5.64, 4.08, 33.66], [2.51, 4.27, 33.62], [2.58, 1.82, 33.27], [5.55, 6.62, 33.32], [5.73, 8.76, 32.4], [2.49, 8.2, 33.4], [0.88, 4.38, 31.63], [4.07, 4.38, 31.6], [5.76, 1.19, 31.25], [2.42, 7.5, 31.76], [3.89, 6.54, 31.47], [4.28, 2.16, 31.52], [0.96, 6.47, 31.58], [0.87, 2.24, 31.69], [2.31, 8.86, 30.68], [5.84, 0.71, 29.55], [2.61, 2.26, 29.82]], "largest_force_eV_per_A": 0.036}, "notes_on_the_results": {"warnings": ["ZnSe₂'s bare levels, and so the dipole, are those of its partly filled plane, and may be far from a real surface's. So may the line-up, where the crystals hardly bond.", "Ag₂MoO₄'s bare levels, and so the dipole, are those of its partly filled plane, and may be far from a real surface's. So may the line-up, where the crystals hardly bond."]}, "run_times": ["structure search with the learned potential PET-MAD and D3 (144 atoms): 410 s on 16 vCPUs (AMD EPYC).", "r²SCAN+rVV10 potentials and edges of a bulk crystal in our DFT code, 2 runs (12 to 14 atoms): 4 to 8 s each on 16 vCPUs (AMD EPYC, Intel Xeon).", "HSE06 band edges of a bulk crystal in our DFT code, 2 runs (12 to 14 atoms): 13 to 35 s each on 16 vCPUs (AMD EPYC, Intel Xeon).", "r²SCAN+rVV10 relaxation of a slab in our DFT code, 3 runs (60 to 144 atoms): 112 to 874 s each on 16 vCPUs (Intel Xeon).", "r²SCAN+rVV10 single point of a slab in our DFT code, 3 runs (60 to 144 atoms): 117 to 461 s each on 16 vCPUs (AMD EPYC, Intel Xeon)."]}